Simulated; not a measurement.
{"series": "Defects on a site of Zr in zircon-type ZrSiO4, at the charge +1", "what_changes": "the guest", "about": "These values are gathered from the members' own records, and the series may have further members that aren't given here. A pair of members is compared in the methods that have both. The methods disagree on it if two put it in opposite orders, each by more than any stated margin, and it's otherwise too close to tell if one is within that margin. Signs are counted likewise. A percentage is null where the mean size is within the margin. Agreement between methods doesn't show that they're right.", "quantities": [{"quantity": "the relaxation volume with the Fermi level tied to the conduction band's edge, in Å³", "methods_and_checks": ["Plane-wave PAW DFT, from supercells' stresses, with each method on its own lattice. Against measurements, and as a share of their mean size, HSE06 missed the volumes of 12 dopants in Si, Ge, GaAs and diamond by 20% on average, the pressure shifts of 16 levels in Si, Ge, GaAs and InP by 19%, and the traceless dipoles of 6 defects in Si and diamond by 26%, with every clear sign right. Most of those levels' shifts are largely the band's own. No other host was checked, and so no oxide or nitride."], "members": [{"member": "La on a site of Zr", "HSE06": 23.2, "DD-r²SCAN": 23.5, "HSEsol": 21.9}, {"member": "Y on a site of Zr", "HSE06": 14.6, "DD-r²SCAN": 15.0, "HSEsol": 13.5}], "agreement": {"margin": 0.7, "all methods": {"on_each_member's_sign": {"agree": 2, "disagree": 0}, "on_each_pair's_order": {"agree": 1, "disagree": 0}}, "DD-r²SCAN against HSE06": {"on_each_member's_sign": {"agree": 2, "disagree": 0}, "on_each_pair's_order": {"agree": 1, "disagree": 0}, "mean_difference": 0.35, "mean_absolute_difference_as_percent_of_the_mean_size": 1.9, "mean_absolute_difference_in_changes_between_members_as_percent_of_their_mean_size": 1.2}, "HSEsol against HSE06": {"on_each_member's_sign": {"agree": 2, "disagree": 0}, "on_each_pair's_order": {"agree": 1, "disagree": 0}, "mean_difference": -1.2, "mean_absolute_difference_as_percent_of_the_mean_size": 6.3, "mean_absolute_difference_in_changes_between_members_as_percent_of_their_mean_size": 2.3}}}]}